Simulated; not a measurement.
{"series": "Ag in conducting borides, oxides and phosphides, between the sites", "what_changes": "the host", "about": "These values are gathered from the members' own records, and the series may have further members that aren't given here. A pair of members is compared in the methods that have both. The methods disagree on it if two put it in opposite orders, each by more than any stated margin, and it's otherwise too close to tell if one is within that margin. Signs are counted likewise. A percentage is null where the mean size is within the margin. Agreement between methods doesn't show that they're right.", "quantities": [{"quantity": "the solution energy from the guest's element, in eV", "methods_and_checks": [{"for": ["TiB₂", "ZrB₂", "NbB₂", "MoP", "HfB₂", "TaB₂", "IrO₂"], "about": "Calculated in the DFT code at 0 K, at r²SCAN's structures, which began from a learned potential's search. The other methods are single points. These solution energies haven't been checked against measurements."}, {"for": ["RuO₂"], "about": "The other methods are single points. These solution energies haven't been checked against measurements."}], "members": [{"member": "TiB₂", "note": "In its lowest form the guest has taken a host atom's site, and pushed that atom out. Its own record lists a doubt.", "r²SCAN": 12.04, "PBEsol": 11.63, "RPBE": 11.59, "optB86b-vdW": 11.63}, {"member": "ZrB₂", "note": "In its lowest form the guest has taken a host atom's site, and pushed that atom out. Its own record lists a doubt.", "r²SCAN": 9.64, "PBEsol": 9.62, "RPBE": 9.48, "optB86b-vdW": 9.48}, {"member": "NbB₂", "note": "In its lowest form the guest has taken a host atom's site, and pushed that atom out. Its own record lists a doubt.", "r²SCAN": 9.47, "PBEsol": 9.43, "RPBE": 9.3, "optB86b-vdW": 9.25}, {"member": "MoP", "r²SCAN": 7.49, "PBEsol": 7.31, "RPBE": 7.27, "optB86b-vdW": 7.26}, {"member": "RuO₂"}, {"member": "HfB₂", "note": "In its lowest form the guest has taken a host atom's site, and pushed that atom out. Its own record lists a doubt.", "r²SCAN": 10.81, "PBEsol": 10.62, "RPBE": 10.36, "optB86b-vdW": 10.46}, {"member": "TaB₂", "note": "In its lowest form the guest has taken a host atom's site, and pushed that atom out. Its own record lists a doubt.", "r²SCAN": 9.54, "PBEsol": 9.44, "RPBE": 9.17, "optB86b-vdW": 9.22}, {"member": "IrO₂", "r²SCAN": 5.77, "PBEsol": 5.86, "RPBE": 5.79, "optB86b-vdW": 5.68}]}, {"quantity": "the migration barrier as an interstitial, along the easiest direction, in eV", "methods_and_checks": [{"for": ["TiB₂", "ZrB₂", "NbB₂", "MoP", "HfB₂", "TaB₂", "IrO₂"], "about": "Calculated in the DFT code at 0 K, at r²SCAN's structures, which began from a learned potential's search. The other methods are single points. Interstitials' barriers in compounds haven't been checked against measurements."}, {"for": ["RuO₂"], "about": "The other methods are single points. Interstitials' barriers in compounds haven't been checked against measurements."}], "members": [{"member": "TiB₂", "note": "In its lowest form the guest has taken a host atom's site, and pushed that atom out. Its own record lists a doubt.", "r²SCAN": 1.93, "PBEsol": 2.06, "RPBE": 1.93, "optB86b-vdW": 1.91}, {"member": "ZrB₂", "note": "In its lowest form the guest has taken a host atom's site, and pushed that atom out. Its own record lists a doubt.", "r²SCAN": 3.94, "PBEsol": 3.74, "RPBE": 3.85, "optB86b-vdW": 3.83}, {"member": "NbB₂", "note": "In its lowest form the guest has taken a host atom's site, and pushed that atom out. Its own record lists a doubt.", "r²SCAN": 3.93, "PBEsol": 3.87, "RPBE": 3.82, "optB86b-vdW": 3.8}, {"member": "MoP", "r²SCAN": 0.92, "PBEsol": 0.85, "RPBE": 0.81, "optB86b-vdW": 0.93}, {"member": "RuO₂"}, {"member": "HfB₂", "note": "In its lowest form the guest has taken a host atom's site, and pushed that atom out. Its own record lists a doubt.", "r²SCAN": 3.99, "PBEsol": 3.83, "RPBE": 3.99, "optB86b-vdW": 3.9}, {"member": "TaB₂", "note": "In its lowest form the guest has taken a host atom's site, and pushed that atom out. Its own record lists a doubt.", "r²SCAN": 3.54, "PBEsol": 3.78, "RPBE": 3.32, "optB86b-vdW": 3.47}, {"member": "IrO₂", "note": "Its own record lists a doubt.", "r²SCAN": 0.05, "PBEsol": 0.04, "RPBE": 0.05, "optB86b-vdW": 0.05}]}]}